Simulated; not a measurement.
{"formula": "ZrAs2O7", "space_group": "P2_1/c", "property": "Bader charges", "method": {"name": "r²SCAN, with Bader's analysis of the density", "program": "our DFT code", "known_error": "In our tests on over 100 crystals, our DFT code's and VASP's mean charges of an element differed by 0.01 e in the median, and by about 0.3 e at most, in perchlorates, where our DFT code's match a calculation with all the electrons."}, "notes": ["Sites are numbered by element in the order of the structure's list, and are given only where an element's atoms differ by 0.05 e or more.", "A Bader charge is not an oxidation state: in a salt it's usually smaller, and in an alloy it also counts how the atoms share the space.", "Our own script averages the atoms' charges, and gives any maximum of the density on a bond between two like atoms of a non-metal or metalloid to those atoms.", "The remaining notes are on the crystal's structure and ground state.", "The gap in r²SCAN is typically 20 to 30% too narrow, by our tests."], "structure": {"cell": {"a": 5.478, "b": 13.306, "c": 10.293, "beta": 121.62}, "sites": [["Zr", "4e", 0.1288, 0.1532, 0.3447], ["As", "4e", 0.2869, 0.6857, 0.5661], ["As", "4e", 0.393, 0.021, 0.6892], ["O", "4e", 0.0309, 0.6757, 0.3838], ["O", "4e", 0.1398, 0.5275, 0.2132], ["O", "4e", 0.1806, 0.7462, 0.163], ["O", "4e", 0.2767, 0.1206, 0.5742], ["O", "4e", 0.3316, 0.562, 0.632], ["O", "4e", 0.4, 0.2226, 0.9071], ["O", "4e", 0.4559, 0.0657, 0.3624]], "relaxed_in": "r²SCAN", "starting_structure": "a guess, made by putting other elements into another crystal's structure, and relaxing or resizing it with learned potentials"}, "values": {"mean_charges_e": {"Zr": 2.81, "As": 2.92, "O": -1.24}, "charges_of_unlike_sites_e": {"O1": -1.24, "O2": -1.24, "O3": -1.24, "O4": -1.24, "O5": -1.2, "O6": -1.24, "O7": -1.25}, "mean_basin_volumes_Å3": {"Zr": 10.1, "As": 7.8, "O": 17.6}}, "ground_state": {"method": "r²SCAN", "program": "our DFT code", "energy_above_hull_meV_per_atom": 0, "magnetic_order": "none"}, "notes_on_the_results": {"notes": ["The basins leave out 7% of the cell, where the density is under 0.001 electrons per bohr³."]}, "run_times": {"this_property": ["Our DFT code, r²SCAN single point with Bader charges (40 atoms, 60 k-points): 26 s on 16 vCPUs (AMD EPYC)."]}}